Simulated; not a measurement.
{"title": "F dissolved in Hf, between its sites and at its vacancies", "series": ["F in elemental metals, at vacancies", "F in elemental metals, between the sites", "Light impurities in Hf, at vacancies", "Light impurities in Hf, between the sites"], "method": "Plane-wave PAW DFT in VASP 6.6.1, in a neutral periodic cell of the ideal crystal, of fixed size, with no spin–orbit coupling. The supercells have no spin, though PBEsol tested the guest's main structures for a moment. The learned potentials PET-MAD-S 1.6 and PET-OMat-S 1.0 proposed structures and shaped the optimiser's steps, and give none of the values. r²SCAN relaxed them with quicker settings: a coarse 2×2×2 k-mesh, a smearing of 0.2 eV, a cutoff of 400 eV, and softer PAW datasets, some with fewer semicore shells. Those also gave the guest's force constants, by central differences with the host held still. Its final energies are single points at 500 eV, with the recommended or harder datasets, on a 5×5×4 mesh in the coarse mesh's density (Harris's energy), extrapolated from a smearing of 0.1 eV to none. For those each structure was given any symmetry that it had within 0.1 Å, and stretched to those datasets' lattice, which was relaxed at 800 eV. r²SCAN+rVV10, PBEsol and RPBE gave single points at those structures on the coarse mesh, stretched to each one's own lattice (for r²SCAN+rVV10 only to first order, by the pressure), and take r²SCAN's correction for the mesh and its force constants. Each relaxed its own gases and elements.", "search": "Each potential relaxed the guest from starts all over the crystal and within 2.8 Å of each vacancy, and shook the lowest forms. r²SCAN screened the unlike low ones by single points, and relaxed the likeliest. A lower form can be missed, and the guest meets no other defect or guest. Twenty random cases were searched again, harder and from another seed but with the same potentials. They gave no lower interstitial, and one trap that was 0.04 eV lower. ", "definitions": "A solution energy is that of putting one guest atom in the crystal, in the lowest form found, and is positive where that costs energy. It's static unless it has the zero-point energies, of the guest and the gas alone. At a vacancy the guest may take the empty site or lie beside it, and the removed atom joins the host. A binding energy is that gained when an interstitial guest meets a vacancy that is already there. A solubility is the guests per host atom in equilibrium with 1 bar of each named gas, for an ideal gas and guests that don't meet. Above about −2 it only says how far the guest's activity must fall for the solution to be dilute, and any compound that the guest forms with the host would cap it. Values at a temperature count the guest's own harmonic vibrations and its equivalent places, but not the host's vibrations, expansion, melting or changes of phase, which can be worth a decade or two. A relaxation volume is the defect's swelling of the crystal at a fixed shape: the rise in the cell's pressure times its volume, over the bulk modulus for an even scaling of the perfect crystal. A free crystal's can differ much where the crystal is anisotropic or its atoms shift under pressure, and a small one even in sign. The strain energy is roughly what the even swelling would release, and hasn't been taken off.", "known_errors": "We found no sound measurement for this sort of guest and host, so these values are unchecked. In tests, a still finer mesh moved solution and binding energies by up to 0.07 eV (6%) in eight cases, harder datasets at 600 eV by up to 0.04 eV (1%) in six, and a self-consistent density moved five solution energies by up to 0.03 eV (1%). Seventeen metals' vacancies were within 3% of a second program's. The fine mesh's own correction can be 0.6 eV (20 to 60%), so the other methods, which borrow it, aren't wholly independent. The cell's size wasn't tested. Relaxation volumes come from the coarse mesh, and were up to 12% off for five interstitials, and probably about 20% for copper's vacancy, though one doubtful test gave 50%.", "host": {"name": "Hf", "structure": "hexagonal close-packed", "space_group": "P6_3/mmc (194)", "r²SCAN lattice constants, Å": [3.193, 3.193, 5.037], "r²SCAN bulk modulus, under a uniform stretch with no relaxation, GPa": 114, "supercell": "96 sites, about 13 Å or more from their images"}, "forms": {"as an interstitial": {"solution energy, eV": {"from F₂ gas": {"static": {"r²SCAN": -3.91, "r²SCAN+rVV10": -4.02, "PBEsol": -3.46, "RPBE": -3.01}, "with zero-point energies": {"r²SCAN": -3.89, "r²SCAN+rVV10": -4.01, "PBEsol": -3.45, "RPBE": -2.99}}, "from HF, leaving H₂": {"static": {"r²SCAN": -1.09, "r²SCAN+rVV10": -1.2, "PBEsol": -0.66, "RPBE": -0.31}, "with zero-point energies": {"r²SCAN": -1.15, "r²SCAN+rVV10": -1.27, "PBEsol": -0.73, "RPBE": -0.37}}}, "agreement": "r²SCAN, r²SCAN+rVV10, PBEsol and RPBE put the static solution energy from F₂ gas from -4.02 to -3.01 eV, a spread of 26% of r²SCAN's value.", "log₁₀ of the solubility in this form": {"under F₂": {"100 °C": {"r²SCAN": 48.5, "r²SCAN+rVV10": 50.0, "PBEsol": 42.4, "RPBE": 36.3}, "400 °C": {"r²SCAN": 25.1, "r²SCAN+rVV10": 25.9, "PBEsol": 21.7, "RPBE": 18.3}, "800 °C": {"r²SCAN": 14.3, "r²SCAN+rVV10": 14.8, "PBEsol": 12.2, "RPBE": 10.0}}, "under HF and H₂": {"100 °C": {"r²SCAN": 11.1, "r²SCAN+rVV10": 12.6, "PBEsol": 5.3, "RPBE": 0.5}, "400 °C": {"r²SCAN": 4.2, "r²SCAN+rVV10": 5.1, "PBEsol": 1.0, "RPBE": -1.7}, "800 °C": {"r²SCAN": 1.1, "r²SCAN+rVV10": 1.6, "PBEsol": -0.9, "RPBE": -2.6}}}, "r²SCAN's lowest form": {"form": "The guest lies 2.23 Å from the nearest site, which is one of Hf.", "guest's nearest atoms' distances, Å": {"Hf": [2.33, 2.33, 2.33, 2.33, 2.33, 2.33]}, "guest's Bader charge, e": -0.91, "guest's Bader volume, Å³": 9.0, "quanta of the guest's vibrations, meV": [32, 32, 35], "relaxation volume, Å³": 5.1, "strain energy of the fixed cell, eV": 0.0, "atoms around the guest (x y z from it, Å)": "Hf 0.00 1.91 -1.33; Hf -1.66 -0.96 -1.33; Hf 1.66 -0.96 -1.33; Hf -1.66 0.96 1.33; Hf 1.66 0.96 1.33; Hf 0.00 -1.91 1.33; Hf -3.20 1.85 -1.27; Hf 3.20 1.85 -1.27"}}, "at a vacancy": {"lone vacancy's formation energy, eV": {"r²SCAN": 2.55, "r²SCAN+rVV10": 2.66, "PBEsol": 2.36, "RPBE": 2.25}, "solution energy, with the making of the vacancy, eV": {"from F₂ gas": {"static": {"r²SCAN": -2.1, "r²SCAN+rVV10": -2.08, "PBEsol": -1.79, "RPBE": -1.62}, "with zero-point energies": {"r²SCAN": -2.08, "r²SCAN+rVV10": -2.06, "PBEsol": -1.78, "RPBE": -1.6}}, "from HF, leaving H₂": {"static": {"r²SCAN": 0.72, "r²SCAN+rVV10": 0.74, "PBEsol": 1.01, "RPBE": 1.08}, "with zero-point energies": {"r²SCAN": 0.66, "r²SCAN+rVV10": 0.68, "PBEsol": 0.94, "RPBE": 1.02}}}, "binding energy, eV": {"static": {"r²SCAN": 0.74, "r²SCAN+rVV10": 0.72, "PBEsol": 0.7, "RPBE": 0.86}, "with zero-point energies": {"r²SCAN": 0.74, "r²SCAN+rVV10": 0.71, "PBEsol": 0.69, "RPBE": 0.86}}, "agreement": "r²SCAN, r²SCAN+rVV10, PBEsol and RPBE put the static binding energy from 0.70 to 0.86 eV, a spread of 22% of r²SCAN's value.", "log₁₀ of the vacancies per host atom that would trap half of the guests": {"100 °C": {"r²SCAN": -10.8, "r²SCAN+rVV10": -10.5, "PBEsol": -10.2, "RPBE": -12.5}, "400 °C": {"r²SCAN": -6.4, "r²SCAN+rVV10": -6.2, "PBEsol": -6.0, "RPBE": -7.3}, "800 °C": {"r²SCAN": -4.3, "r²SCAN+rVV10": -4.2, "PBEsol": -4.1, "RPBE": -4.9}}, "log₁₀ of the solubility in this form, with vacancies in equilibrium": {"under F₂": {"100 °C": {"r²SCAN": 24.9, "r²SCAN+rVV10": 24.5, "PBEsol": 20.7, "RPBE": 18.3}, "400 °C": {"r²SCAN": 12.4, "r²SCAN+rVV10": 12.2, "PBEsol": 10.1, "RPBE": 8.7}, "800 °C": {"r²SCAN": 6.6, "r²SCAN+rVV10": 6.5, "PBEsol": 5.2, "RPBE": 4.3}}, "under HF and H₂": {"100 °C": {"r²SCAN": -12.6, "r²SCAN+rVV10": -12.8, "PBEsol": -16.4, "RPBE": -17.4}, "400 °C": {"r²SCAN": -8.5, "r²SCAN+rVV10": -8.7, "PBEsol": -10.7, "RPBE": -11.2}, "800 °C": {"r²SCAN": -6.6, "r²SCAN+rVV10": -6.7, "PBEsol": -7.9, "RPBE": -8.3}}}, "in r²SCAN": {"form": "The guest lies 1.6 Å from the nearest site, which is one of Hf. Site with no atom of its own within 0.7 Å: Hf (1.6 Å from the guest).", "guest's nearest atoms' distances, Å": {"Hf": [2.11, 2.11, 2.32]}, "guest's Bader charge, e": -0.85, "guest's Bader volume, Å³": 11.5, "quanta of the guest's vibrations, meV": [18, 39, 46], "relaxation volume, Å³": -2.4, "strain energy of the fixed cell, eV": 0.0, "atoms around the guest (x y z from it, Å)": "Hf -1.72 1.21 -0.19; Hf 1.72 1.21 -0.19; Hf 0.00 0.23 2.30; Hf 0.00 0.27 -2.78; Hf 3.22 -1.55 -0.18; Hf -3.22 -1.55 -0.18; Hf 1.61 -2.53 2.32; Hf -1.61 -2.53 2.32"}}}, "run_times": ["a perfect crystal, relaxed in r²SCAN in VASP, 3 runs (2 atoms): 111 to 262 s each on 32 vCPUs (AMD EPYC).", "a perfect crystal, relaxed in PBEsol in VASP, 2 runs (2 atoms): 123 to 167 s each on 32 vCPUs (AMD EPYC).", "a perfect crystal, relaxed in RPBE in VASP, 2 runs (2 atoms): 101 to 115 s each on 32 vCPUs (AMD EPYC).", "a perfect crystal, relaxed in r²SCAN+rVV10 in VASP, 2 runs (2 atoms): 176 to 178 s each on 32 vCPUs (AMD EPYC).", "a reference gas, relaxed in r²SCAN in VASP, with its vibrations, 3 runs (2 atoms): 197 to 355 s each on 16 vCPUs (AMD EPYC, Intel Xeon).", "a reference gas, relaxed in PBEsol in VASP, with its vibrations, 3 runs (2 atoms): 142 to 195 s each on 16 vCPUs (AMD EPYC, Intel Xeon).", "a reference gas, relaxed in RPBE in VASP, with its vibrations, 3 runs (2 atoms): 90 to 153 s each on 16 vCPUs (AMD EPYC).", "a reference gas, relaxed in r²SCAN+rVV10 in VASP, with its vibrations, 3 runs (2 atoms): 550 to 829 s each on 16 vCPUs (AMD EPYC).", "single points in r²SCAN and r²SCAN+rVV10 in VASP, with Bader charges by critic2, and r²SCAN's levels on the fine mesh, 5 runs (95 to 97 atoms): 4,509 to 11,829 s each on 32 vCPUs (AMD EPYC).", "a PBEsol single point in VASP, on the coarse mesh, 5 runs (95 to 97 atoms): 1,138 to 1,921 s each on 16 vCPUs (AMD EPYC, Intel Xeon).", "a RPBE single point in VASP, on the coarse mesh, 5 runs (95 to 97 atoms): 1,551 to 2,158 s each on 16 vCPUs (AMD EPYC, Intel Xeon).", "a search for forms and paths with the learned potential PET-MAD-S 1.6, which only proposes structures (97 atoms): 392 s on 8 vCPUs (Intel Xeon).", "a search for forms and paths with the learned potential PET-OMat-S 1.0, which only proposes structures (97 atoms): 357 s on 8 vCPUs (AMD EPYC).", "the choice of the next runs, with any further paths from the learned potential PET-MAD-S 1.6, 3 runs: 2 s each on 4 vCPUs (AMD EPYC).", "a r²SCAN single point in VASP, to screen a proposed structure, 10 runs (95 to 97 atoms): 1,836 to 5,358 s each on 16 vCPUs (AMD EPYC, Intel Xeon).", "a r²SCAN relaxation in VASP, with the guest's force constants, 3 runs (96 to 97 atoms): 2,754 to 4,070 s each on 32 vCPUs (AMD EPYC).", "a r²SCAN search for a saddle in VASP, with the guest's force constants and a descent to its ends (97 atoms): 6,054 s on 32 vCPUs (AMD EPYC).", "PBEsol single points in VASP, with and without spin, 3 runs (96 to 97 atoms): 2,033 to 3,068 s each on 16 vCPUs (AMD EPYC, Intel Xeon).", "a search for single sites' forms with the learned potential PET-MAD-S 1.6, which only proposes structures (95 atoms): 91 s on 4 vCPUs (AMD EPYC).", "a search for single sites' forms with the learned potential PET-OMat-S 1.0, which only proposes structures (95 atoms): 78 s on 4 vCPUs (AMD EPYC).", "a r²SCAN relaxation in VASP (95 atoms): 1,118 s on 32 vCPUs (AMD EPYC).", "a search for the guest's forms at a vacancy with the learned potential PET-MAD-S 1.6, which only proposes structures (96 atoms): 112 s on 8 vCPUs (Intel Xeon).", "a search for the guest's forms at a vacancy with the learned potential PET-OMat-S 1.0, which only proposes structures (96 atoms): 95 s on 8 vCPUs (AMD EPYC)."]}